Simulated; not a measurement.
{"property": "local vibrational modes of a defect", "host": "α-quartz SiO₂", "formula": "SiO2", "defect": "Hf on a site of Si paired with P on a site of Si", "symbol": "Hf_Si–P_Si", "charge": "+1", "space_group_of_the_host": "P3_221", "series": ["Local modes of P on a site of Si paired with another defect, in α-quartz SiO₂", "Local modes of Hf_Si–P_Si in α-quartz SiO₂, by charge", "Local modes of Hf_Si–P_Si(+1) across hosts"], "method": "Every value is calculated by DFT, and not measured, in the plane-wave PAW program VASP 6.6.1, and is in the meta-GGA r²SCAN unless it's under another method's name. The cell has 72 sites, on the lattice of r²SCAN in our DFT code, with one mean-value k-point, a cutoff of 500 eV and the PAW files Hf_sv_GW, O_GW_new, P_GW and Si. Its charge has a uniform background, and its forces no correction for that. Each run began with a rough one in PBEsol, from neutral atoms, whose mismatch in charge can set off a BRMIX warning there. The form and spin that it starts from were the lowest at this charge in HSE06, in a search of many sites, shapes and spins in our DFT code, on an earlier build, in which this charge is stable for some Fermi levels. That leaves out states whose carrier spreads into the host's bands. Such a search misses a lower form in about 4% of cases. r²SCAN relaxed that start, and moved the light atom (P#1) by ±0.02 Å along three axes. The other force constants began as the perfect supercell's in r²SCAN, with guessed springs for new bonds. Those that a local mode needs were then calculated, by further moves along it, until at least 95% of it lay along calculated moves. That analysis is by our own code. To compare methods, the screened hybrid HSE06 and the GGAs PBEsol and RPBE were each set to relax the defect in that cell, and to move one light atom there along its stiffest axis. All keep that one lattice. Each method's own would change its values. There is no dispersion term, spin–orbit coupling, temperature or zero-point expansion of the lattice.", "lab_check": "For modes of heavier atoms, r²SCAN passed a check against 45 measured lines in semiconductors, with none in an oxide. It found no mode for one. Its harmonic values of the rest were 2.0% off on average and 9% at worst, and its changes between defects in one host were 8% off, with the right sign in 269 of the 270 that were over 3%. HSE06 was about 2% off, and PBEsol and RPBE 3 to 4% too low. Over both H and heavier atoms, 45 isotope shifts were 4.6% off. Most of the measured lines were read in abstracts, reviews and tables, and no mode in a gap of the host's bands was among them.", "known_error": "In 95 defects in oxides, nitrides and other crystals with wide gaps, a cell of about twice this size changed local modes by 0.5% on average and 2.6% at most, but for one that relaxed otherwise. A 2×2×2 k-mesh changed those of about 120 defects by 0.2% on average and 3% at most. Harder PAW files at 950 eV changed 115 defects' modes by 0.5% on average and 7% at most. Moving every atom changed three defects' by at most 0.2%. A mode near a band's edge can count as local in one cell and not in another, and one can be missed if it's weakly localised, above all in a gap, or if it lies mostly on a displaced neighbour. Under 1,000 cm⁻¹ HSE06's values, which come from its forces, are now and then rough. ", "definitions": "A local mode here lies outside the perfect crystal's phonon bands (over 1% above their top, or in a gap and 2.5% clear of them), and has at least 30% of its kinetic energy on the light atoms and their neighbours. The defect's other atoms may have modes of their own, which are given apart, and only where they were calculated and lie over 2% above the bands. The point group is that of the atoms within about 3 Å of the defect, to 0.05 Å. Modes that it makes degenerate are given as one, at their mean, since the cell's shape and its k-points can split them, and can lower the point group too. Wavenumbers are harmonic unless they're called anharmonic, and are for each element's commonest isotope. Whether a mode shows in infrared absorption or Raman scattering isn't calculated. A light atom's force constants and own wavenumbers are with every other atom held, along its three principal axes, and aren't lines of a spectrum. Its quartiles are those of the wavenumbers among which its kinetic energy along that axis is shared once all atoms move. Inside the host's bands these are rough, since they rest mostly on the perfect crystal's force constants, and are no sharp lines. A small v is a vacancy.", "structure_in_r²SCAN": {"shape": "One Hf lies on a 4-fold site of Si, with 4 O at 1.90 to 2.00 Å. One P lies on a 4-fold site of Si, with 4 O at 1.51 to 1.54 Å. Those two atoms are 3.31 Å apart.", "point_group": "C1", "atoms_Å": {"P#1": "0.000 0.000 0.000", "O#2": "-0.918 1.072 0.544", "O#3": "-0.879 -1.115 -0.562", "O#4": "0.890 -0.526 1.143", "O#5": "0.908 0.592 -1.095", "Hf#6": "-0.992 2.478 1.961"}, "largest_force_left_eV/Å": 0.007}, "electrons_in_r²SCAN": {"net_spin_μB": 0, "least_gap_within_one_spin_at_the_k_point_eV": 6.94, "energies_of_other_net_spins_above_it_unrelaxed_eV": {"2 μB": 6.97}}, "top_of_the_host's_phonon_bands_in_r²SCAN": "1226 cm⁻¹, from the force constants of a perfect cell of 144 sites. Those lack the long-range field of the longest longitudinal optical waves, which may lie higher, or in a gap. Without that field a gap among the optical bands can also close, and a mode in it then isn't listed.", "local_modes": "In r²SCAN none was found about P#1, whose motion is shared among the host's own modes, or only weakly localised.", "light_atoms_in_r²SCAN": [{"atom": "P#1", "neighbours_Å": {"O#2": 1.513, "O#3": 1.527, "O#4": 1.541, "O#5": 1.541}, "principal_axes": [{"axis": "-0.13 0.92 0.36", "force_constant_eV/Å²": 71.5, "own_wavenumber_cm⁻¹": 792, "quartiles_cm⁻¹": [400, 690, 1150]}, {"axis": "0.97 0.20 -0.15", "force_constant_eV/Å²": 64.5, "own_wavenumber_cm⁻¹": 753, "quartiles_cm⁻¹": [240, 740, 840]}, {"axis": "0.21 -0.33 0.92", "force_constant_eV/Å²": 63.0, "own_wavenumber_cm⁻¹": 743, "quartiles_cm⁻¹": [370, 730, 840]}]}], "own_wavenumber_of_P#1_along_its_stiffest_axis": {"by_method_cm⁻¹": {"r²SCAN": 792, "HSE06": 803, "PBEsol": 772, "RPBE": 764}, "methods'_range_as_%_of_their_mean": 4.9}, "bonds_by_method_Å": {"mean from P#1 to O#2, O#3, O#4 and O#5": {"r²SCAN": 1.53, "HSE06": 1.527, "PBEsol": 1.54, "RPBE": 1.549}}, "host_crystal": {"primitive_cell_Å": ["4.9192 0.0000 0.0000", "-2.4596 4.2602 0.0000", "0.0000 0.0000 5.4160"], "supercell_matrices": {"72 sites": [[-1, -2, -1], [1, 2, -1], [2, 0, -1]]}}, "run_times": ["r²SCAN relaxation, force constants and local modes, in VASP, in the small cell (72 atoms): 2,372 s on 16 vCPUs (AMD EPYC).", "HSE06 relaxation and displacements, in VASP, in the small cell (72 atoms): 2,003 s on 16 vCPUs (AMD EPYC).", "PBEsol relaxation and displacements, in VASP, in the small cell (72 atoms): 281 s on 16 vCPUs (AMD EPYC).", "RPBE relaxation and displacements, in VASP, in the small cell (72 atoms): 445 s on 16 vCPUs (AMD EPYC).", "r²SCAN single point at another spin, in VASP, in the small cell (72 atoms): 159 s on 16 vCPUs (AMD EPYC)."]}